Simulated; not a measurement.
{"material": "I4/m Nb₂₁S₈(110) on F-43m AlSb(110)", "family": "metals on semiconductors and insulators", "design": {"substrate": "AlSb", "film": "Nb21S8", "fit": 1}, "method": "One abrupt interface between two stoichiometric slabs in vacuum, at 0 K, with the film strained to the substrate. Indices are on the axes of each space group's standard setting. Each crystal was relaxed beforehand in r²SCAN+rVV10 in VASP. The learned potential PET-MAD ranked its faces and endings, and with D3 chose the arrangement, and but for magnetic metals and some other magnets set the film's thinning and inner displacements and each slab's far face, which DFT holds as they are. r²SCAN+rVV10 in our DFT code (PAW, 480 eV, dipole correction) relaxed up to 6 Å on each side of the interface, and the same atoms of each slab alone, for up to three pairs of endings. The values are those of the pair with the highest work of separation less the cost of its two cuts, which is the potential's less what the bare slabs gain in DFT. Band edges are those of the unstrained bulk crystals in HSE06, plus any spin–orbit shift from r²SCAN in VASP, lined up by the atoms' potentials in each slab's middle, and followed to the interface along any field there.", "check_against_measurements": {"summary": "The barriers were compared with published measurements on 249 pairs, whatever face was measured and with a pair's two barriers related by its measured gap, and were 0.45 eV off for electrons and 0.53 for holes (root mean square), with the largest misses on wide gaps. Their differences between two substrates under one metal beat predicting none, though for electrons only narrowly without the gaps of over 5 eV, but those between two metals on one substrate didn't: they were 0.44 eV off against 0.38, though 70% of those measured at 0.2 eV or more had the right sign. The works were compared with those of 62 pairs, mostly from liquid drops on ceramics or glass and then raised by 28% (the median by which the solid metals' calculated surface energies exceed their liquids' measured surface tensions), and were 0.76 J/m² too high on average, most of all on nitrides, SiC and diamond, and their differences were worse than predicting none (1.04 against 0.54 J/m²). The dipole is unchecked. Where two metals' barriers were calculated to differ by 0.65 eV or more, the measured difference was typically a third of that, so a ranking of metals is the calculation's, and may not hold in real contacts. The 25 electron barriers that were calculated at 0.6 eV or less, with 1.5 eV or more for holes, were 0.5 eV too low on average. About a fifth of the library was added after this comparison: most of its magnets, ordered alloys and semimetals, every crystal of over 24 atoms, and those with Pr, Nd or a noble gas. Eleven electron barriers with those metals, seven of them Cr's, were then 0.77 eV off, or 0.43 without Cr on BN, which was 2.2 eV too low. Three more were stopped unfinished.", "properties": {"electron barrier": {"bar": "missed, with an error in a change of substrate of 0.63 eV, against a bar of 0.40 and 1.31 for predicting no change", "least_change_taken_as_resolved": "0.65 eV"}, "hole barrier": {"bar": "missed, with an error in a change of substrate of 0.80 eV, against a bar of 0.40 and 1.71 for predicting no change", "least_change_taken_as_resolved": "0.8 eV"}}, "failed": {"a barrier's change between two metals on one substrate": "an error of 0.44 eV, against a bar of 0.40 and 0.38 for predicting no change", "work of separation": "an error in a change of 1.04 J/m², against a bar of 0.45 and 0.54 for predicting no change"}}, "known_limit": "Against measurements of liquid metals on crystals with a gap, this method's works of separation did worse than predicting no change. They are those of ideal, clean faces, and can be many times the measured ones, above all on diamond, SiC and nitrides. Our DFT code often warns that a k-mesh, which is shifted off Γ, lacks the crystal's symmetry. For 107 bulk crystals with that warning, the HSE06 gaps were within 0.1 eV of VASP's. Its effect on the slabs is untested.", "warnings": ["Only those faces of Nb₂₁S₈ that have small cells were tried, so it may have one of lower energy.", "Nothing tests how far the two crystals would react in time, or whether this interface could be grown. Other faces, endings or oxygen contents can give very different values."], "caution": "Some of these results are doubtful; see the notes after them.", "substrate": {"formula": "AlSb", "space_group": "F-43m", "lattice_lengths_A": [6.165, 6.165, 6.165], "face": "(110)", "cells_in_the_ending": 1, "outer_planes_before_relaxing": "AlSb, AlSb at 2.2 Å", "on_the_relaxed_bare_face": "each element's outermost atom lies at a depth of 0.0 Å for Sb and 0.8 Å for Al", "hse06_gap_eV": 1.55, "r2scan_rvv10_gap_without_spin_orbit_coupling_eV": 1.45, "spin_orbit_coupling_included": true, "bare_ionisation_energy_eV": 5.07, "bare_electron_affinity_eV": 3.51}, "film": {"formula": "Nb21S8", "space_group": "I4/m", "lattice_lengths_A": [16.8, 16.8, 3.359], "face": "(110)", "cells_in_the_ending": 1, "outer_planes_before_relaxing": "Nb, Nb at 0.5 Å, Nb₂ at 1.4 Å, NbS at 2.0 Å", "on_the_relaxed_bare_face": "each element's outermost atom lies at a depth of 0.0 Å for Nb and 1.5 Å for S", "note": "The lattice lengths are the unstrained crystal's, and the bare levels the strained film's.", "bare_work_function_eV": 3.62}, "fit": "4 cells of Nb₂₁S₈(110) on 6 of AlSb(110), with [001] along [1-1-4], in 161.3 Å² and 248 atoms; the film is strained by +4.5% and −3.4% in the plane and −0.4% along its normal", "values": {"electron_barrier_eV": 0.87, "hole_barrier_eV": 0.69, "work_of_separation_J_per_m2": 2.85, "shortest_distance_across_A": 2.68, "interface_dipole_eV": -0.76}, "standard_errors": {}, "definitions": {"electron_barrier_eV": "The substrate's conduction edge less the Fermi level.", "hole_barrier_eV": "The Fermi level less the substrate's valence edge.", "work_of_separation_J_per_m2": "The energy to part the interface into two relaxed slabs, with the film still strained.", "shortest_distance_across_A": "The shortest distance between an atom of the substrate and one of the film.", "interface_dipole_eV": "How far joining raises the film's levels against the substrate's, from where a common vacuum level puts them."}, "search": ["the learned potential PET-MAD, with D3's dispersion, relaxed 32 placings of 2 pairs of endings, and has a work of separation of 2.90 J/m² for this one", "AlSb ends, before relaxing and in one cell of its face, in AlSb, AlSb at 2.2 Å", "Nb₂₁S₈ ends, before relaxing and in one cell of its face, in Nb, Nb at 0.5 Å, Nb₂ at 1.4 Å, NbS at 2.0 Å"], "other_endings": [], "bonding": "shortest distance across 2.68 Å (Nb–Al, the film's atom first); contacts within 1.17 times their covalent radii and 0.7 Å of both atoms' shortest: Nb–Al 18.6 per nm² at 2.68–3.12 Å, Nb–Sb 18.6 per nm² at 2.75–3.51 Å", "structure": {"cell_A": [[4.359, 12.33, 0.0], [-13.078, 0.0, 0.0], [0.0, 0.0, 48.0]], "symbols": "Al Sb Al Sb Al Sb Al Sb Al Sb Al Sb Al Sb Al Sb Al Sb Al Sb Al Sb Al Sb Al Sb Al Sb Al Sb Al Sb Al Sb Al Sb Al Sb Al Sb Al Sb Al Sb Al Sb Al Sb Al Sb Al Sb Al Sb Al Sb Al Sb Al Sb Al Sb Al Sb Al Sb Al Sb Al Sb Al Sb Al Sb Al Sb Al Sb Al Sb Al Sb Al Sb Al Sb Al Sb Al Sb Al Sb Al Sb Al Sb Al Sb Al Sb Al Sb Al Sb Al Sb Al Sb Al Sb Al Sb Al Sb Al Sb Al Sb Al Sb Al Sb Al Sb Al Sb Al Sb Al Sb Al Sb S Nb Nb S Nb S Nb Nb Nb S Nb S Nb Nb S Nb Nb Nb Nb S Nb Nb Nb Nb S Nb Nb Nb Nb S Nb Nb S Nb S Nb Nb Nb S Nb S Nb Nb S Nb Nb Nb Nb S Nb Nb Nb Nb S Nb Nb Nb Nb S Nb Nb S Nb S Nb Nb Nb S Nb S Nb Nb S Nb Nb Nb Nb S Nb Nb Nb Nb S Nb Nb Nb Nb S Nb Nb S Nb S Nb Nb Nb S Nb S Nb Nb S Nb Nb Nb Nb S Nb Nb Nb Nb S Nb Nb Nb Nb", "substrate_atoms": 132, "positions_from_the_learned_potential_A": [[-8.73, 0.49, 7.87], [-6.54, 1.73, 7.06], [-6.54, 3.06, 9.38], [-8.72, 4.61, 9.52], [-8.72, 0.02, 11.68], [-6.54, 1.57, 11.64], [-6.54, 3.08, 13.84], [-8.72, 4.62, 13.84], [-8.72, 0.0, 16.02], [-6.54, 1.54, 16.02], [-6.54, 3.08, 18.2], [-8.72, 4.62, 18.2], [-8.72, 0.0, 20.38], [-6.54, 1.54, 20.38], [-6.54, 3.08, 22.56], [-8.72, 4.62, 22.56], [-4.33, 12.32, 24.75], [-6.5, 1.5, 24.69], [-6.38, 3.04, 26.82], [-8.67, 4.46, 27.09], [-3.26, 10.67, 29.33], [-6.59, 1.48, 29.03], [-8.73, 6.65, 7.87], [-6.54, 7.9, 7.06], [-6.54, 9.22, 9.38], [-8.72, 10.77, 9.52], [-8.72, 6.19, 11.68], [-6.54, 7.74, 11.64], [-6.54, 9.25, 13.84], [-8.72, 10.79, 13.84], [-8.72, 6.17, 16.02], [-6.54, 7.71, 16.02], [-6.54, 9.25, 18.2], [-8.72, 10.79, 18.2], [-8.72, 6.17, 20.38], [-6.54, 7.71, 20.38], [-6.54, 9.25, 22.56], [-8.72, 10.79, 22.56], [-8.74, 6.04, 24.81], [-6.6, 7.66, 24.66], [-6.59, 9.3, 26.8], [-8.82, 10.76, 26.83], [1.76, 5.09, 29.26], [-6.85, 6.91, 28.0], [-4.37, 0.49, 7.87], [-2.18, 1.73, 7.06], [-2.18, 3.06, 9.38], [-4.36, 4.61, 9.52], [-4.36, 0.02, 11.68], [-2.18, 1.57, 11.64], [-2.18, 3.08, 13.84], [-4.36, 4.62, 13.84], [-4.36, 0.0, 16.02], [-2.18, 1.54, 16.02], [-2.18, 3.08, 18.2], [-4.36, 4.62, 18.2], [-4.36, 0.0, 20.38], [-2.18, 1.54, 20.38], [-2.18, 3.08, 22.56], [-4.36, 4.62, 22.56], [0.04, 12.32, 24.73], [-2.14, 1.52, 24.68], [-1.94, 3.23, 26.69], [-4.15, 4.64, 27.01], [1.55, 11.26, 28.74], [-2.26, 1.49, 28.61], [-4.37, 6.65, 7.87], [-2.18, 7.9, 7.06], [-2.18, 9.22, 9.38], [-4.36, 10.77, 9.52], [-4.36, 6.19, 11.68], [-2.18, 7.74, 11.64], [-2.18, 9.25, 13.84], [-4.36, 10.79, 13.84], [-4.36, 6.17, 16.02], [-2.18, 7.71, 16.02], [-2.18, 9.25, 18.2], [-4.36, 10.79, 18.2], [-4.36, 6.17, 20.38], [-2.18, 7.71, 20.38], [-2.18, 9.25, 22.56], [-4.36, 10.79, 22.56], [-4.36, 6.19, 24.76], [-2.26, 7.81, 24.87], [-2.14, 8.92, 27.42], [-4.49, 10.85, 26.96], [-5.52, 4.52, 29.41], [-4.3, 7.64, 29.21], [-0.01, 0.49, 7.87], [-10.9, 1.73, 7.06], [-10.9, 3.06, 9.38], [0.0, 4.61, 9.52], [-0.0, 0.02, 11.68], [-10.9, 1.57, 11.64], [-10.9, 3.08, 13.84], [0.0, 4.62, 13.84], [-0.0, 0.0, 16.02], [-10.9, 1.54, 16.02], [-10.9, 3.08, 18.2], [-0.0, 4.62, 18.2], [-13.08, 0.0, 20.38], [-10.9, 1.54, 20.38], [-10.9, 3.08, 22.56], [0.0, 4.62, 22.56], [-13.03, 0.03, 24.68], [-10.87, 1.53, 24.75], [-10.95, 2.99, 26.97], [0.18, 4.85, 26.73], [4.1, 11.6, 29.39], [-12.26, 1.91, 29.13], [-0.01, 6.65, 7.87], [2.18, 7.9, 7.06], [2.18, 9.22, 9.38], [0.0, 10.77, 9.52], [-0.0, 6.19, 11.68], [2.18, 7.74, 11.64], [2.18, 9.25, 13.84], [0.0, 10.79, 13.84], [0.0, 6.17, 16.02], [2.18, 7.71, 16.02], [2.18, 9.25, 18.2], [0.0, 10.79, 18.2], [0.0, 6.17, 20.38], [2.18, 7.71, 20.38], [2.18, 9.25, 22.56], [0.0, 10.79, 22.56], [-0.09, 6.3, 24.58], [2.19, 7.63, 24.66], [2.04, 9.25, 26.7], [-0.24, 10.75, 26.9], [-0.68, 6.12, 29.04], [2.64, 8.11, 29.07], [1.69, 12.16, 40.94], [-5.65, 2.96, 40.57], [0.73, 3.82, 40.36], [-7.97, 2.09, 40.16], [-3.38, 1.83, 39.49], [-10.23, 4.78, 39.45], [-6.19, 1.31, 38.48], [0.45, 5.67, 38.5], [-8.17, 3.91, 38.38], [-4.07, 0.35, 37.58], [-11.02, 3.32, 37.5], [-6.06, 3.03, 36.57], [-2.2, 1.44, 36.24], [-8.28, 2.14, 36.09], [1.3, 5.36, 36.11], [-5.14, 0.87, 35.4], [-9.7, 4.49, 35.03], [-6.56, 3.22, 34.08], [2.57, 11.83, 33.81], [-11.44, 3.42, 33.48], [-3.46, 1.97, 33.41], [-8.96, 2.43, 32.95], [-5.94, 1.18, 32.19], [-10.28, 4.72, 31.78], [-3.38, 0.15, 31.64], [-0.01, 4.15, 31.2], [-7.33, 3.51, 31.04], [-4.17, 2.21, 30.43], [-9.59, 2.82, 29.66], [0.6, 9.08, 40.94], [-2.38, 12.21, 40.57], [-0.36, 0.74, 40.36], [-4.7, 11.34, 40.16], [-0.11, 11.08, 39.49], [-11.32, 1.7, 39.45], [-2.92, 10.56, 38.48], [-0.64, 2.59, 38.5], [-9.26, 0.83, 38.38], [-0.8, 9.6, 37.58], [-12.11, 0.24, 37.5], [-2.79, 12.27, 36.57], [1.07, 10.68, 36.24], [-5.01, 11.39, 36.09], [0.21, 2.27, 36.11], [-1.87, 10.12, 35.4], [-10.79, 1.41, 35.02], [-7.63, 0.12, 34.06], [1.49, 8.74, 33.81], [-12.53, 0.37, 33.47], [-0.18, 11.17, 33.35], [-5.69, 11.69, 32.94], [-2.63, 10.45, 32.13], [-11.32, 1.65, 31.76], [-0.08, 9.41, 31.53], [-1.13, 1.13, 31.33], [-8.38, 0.43, 30.93], [-0.79, 11.46, 30.17], [-6.07, 11.79, 29.56], [-0.48, 5.99, 40.94], [-3.47, 9.12, 40.57], [2.91, 9.99, 40.36], [-5.79, 8.26, 40.16], [-1.2, 8.0, 39.49], [-8.05, 10.95, 39.45], [-4.01, 7.48, 38.48], [2.63, 11.84, 38.5], [-5.99, 10.08, 38.38], [-1.89, 6.52, 37.58], [-8.84, 9.48, 37.5], [-3.88, 9.19, 36.57], [-0.02, 7.6, 36.24], [-6.1, 8.31, 36.09], [3.48, 11.52, 36.11], [-2.96, 7.03, 35.4], [-7.52, 10.66, 35.03], [-4.36, 9.38, 34.06], [0.39, 5.66, 33.82], [-9.26, 9.61, 33.48], [-1.25, 8.14, 33.37], [-6.81, 8.6, 32.95], [-3.73, 7.38, 32.14], [-8.07, 10.93, 31.78], [-1.25, 6.35, 31.66], [2.23, 10.3, 31.12], [-5.16, 9.67, 31.01], [-1.82, 8.36, 30.14], [-7.67, 9.07, 29.72], [-1.57, 2.91, 40.94], [-4.56, 6.04, 40.57], [1.82, 6.91, 40.36], [-6.88, 5.17, 40.16], [-2.29, 4.91, 39.49], [-9.14, 7.86, 39.45], [-5.1, 4.4, 38.48], [1.54, 8.76, 38.5], [-7.08, 7.0, 38.38], [-2.98, 3.43, 37.58], [-9.93, 6.4, 37.5], [-4.97, 6.11, 36.57], [-1.11, 4.52, 36.24], [-7.19, 5.22, 36.09], [2.39, 8.44, 36.11], [-4.05, 3.95, 35.4], [-8.61, 7.58, 35.02], [-5.47, 6.31, 34.07], [-0.71, 2.61, 33.83], [-10.36, 6.52, 33.47], [-2.38, 5.06, 33.4], [-7.9, 5.54, 32.97], [-4.85, 4.33, 32.19], [-9.21, 7.85, 31.75], [-2.31, 3.33, 31.63], [1.05, 7.13, 31.19], [-6.27, 6.64, 30.96], [-3.03, 5.29, 30.22], [-8.68, 5.81, 29.73]], "relaxed_positions_A": [[-8.73, 0.49, 7.87], [-6.54, 1.73, 7.06], [-6.54, 3.06, 9.38], [-8.72, 4.61, 9.52], [-8.72, 0.02, 11.68], [-6.54, 1.57, 11.64], [-6.54, 3.08, 13.84], [-8.72, 4.62, 13.84], [-8.72, 0.0, 16.02], [-6.54, 1.54, 16.02], [-6.54, 3.08, 18.2], [-8.72, 4.62, 18.2], [-8.72, 0.0, 20.38], [-6.54, 1.54, 20.38], [-6.54, 3.08, 22.56], [-8.72, 4.62, 22.56], [-4.32, 12.32, 24.74], [-6.5, 1.48, 24.65], [-6.43, 2.97, 26.81], [-8.68, 4.44, 27.08], [-3.28, 10.63, 29.34], [-6.53, 1.47, 29.06], [-8.73, 6.65, 7.87], [-6.54, 7.9, 7.06], [-6.54, 9.22, 9.38], [-8.72, 10.77, 9.52], [-8.72, 6.19, 11.68], [-6.54, 7.74, 11.64], [-6.54, 9.25, 13.84], [-8.72, 10.79, 13.84], [-8.72, 6.17, 16.02], [-6.54, 7.71, 16.02], [-6.54, 9.25, 18.2], [-8.72, 10.79, 18.2], [-8.72, 6.17, 20.38], [-6.54, 7.71, 20.38], [-6.54, 9.25, 22.56], [-8.72, 10.79, 22.56], [-8.75, 6.06, 24.81], [-6.6, 7.71, 24.72], [-6.55, 9.3, 26.92], [-8.8, 10.73, 26.84], [1.76, 5.12, 29.31], [-6.84, 6.86, 28.06], [-4.37, 0.49, 7.87], [-2.18, 1.73, 7.06], [-2.18, 3.06, 9.38], [-4.36, 4.61, 9.52], [-4.36, 0.02, 11.68], [-2.18, 1.57, 11.64], [-2.18, 3.08, 13.84], [-4.36, 4.62, 13.84], [-4.36, 0.0, 16.02], [-2.18, 1.54, 16.02], [-2.18, 3.08, 18.2], [-4.36, 4.62, 18.2], [-4.36, 0.0, 20.38], [-2.18, 1.54, 20.38], [-2.18, 3.08, 22.56], [-4.36, 4.62, 22.56], [0.07, 12.34, 24.71], [-2.11, 1.53, 24.67], [-1.95, 3.24, 26.68], [-4.22, 4.58, 26.95], [1.41, 11.38, 28.82], [-2.24, 1.56, 28.65], [-4.37, 6.65, 7.87], [-2.18, 7.9, 7.06], [-2.18, 9.22, 9.38], [-4.36, 10.77, 9.52], [-4.36, 6.19, 11.68], [-2.18, 7.74, 11.64], [-2.18, 9.25, 13.84], [-4.36, 10.79, 13.84], [-4.36, 6.17, 16.02], [-2.18, 7.71, 16.02], [-2.18, 9.25, 18.2], [-4.36, 10.79, 18.2], [-4.36, 6.17, 20.38], [-2.18, 7.71, 20.38], [-2.18, 9.25, 22.56], [-4.36, 10.79, 22.56], [-4.4, 6.19, 24.76], [-2.29, 7.82, 24.89], [-2.05, 8.94, 27.45], [-4.54, 10.97, 27.01], [-5.44, 4.47, 29.41], [-4.3, 7.59, 29.27], [-0.01, 0.49, 7.87], [-10.9, 1.73, 7.06], [-10.9, 3.06, 9.38], [0.0, 4.61, 9.52], [-0.0, 0.02, 11.68], [-10.9, 1.57, 11.64], [-10.9, 3.08, 13.84], [0.0, 4.62, 13.84], [0.0, 0.0, 16.02], [-10.9, 1.54, 16.02], [-10.9, 3.08, 18.2], [0.0, 4.62, 18.2], [-13.08, 0.0, 20.38], [-10.9, 1.54, 20.38], [-10.9, 3.08, 22.56], [0.0, 4.62, 22.56], [-13.01, 0.01, 24.7], [-10.86, 1.53, 24.73], [-10.98, 3.01, 26.94], [0.16, 4.86, 26.77], [4.0, 11.57, 29.37], [-12.19, 2.01, 29.18], [-0.01, 6.65, 7.87], [2.18, 7.9, 7.06], [2.18, 9.22, 9.38], [0.0, 10.77, 9.52], [-0.0, 6.19, 11.68], [2.18, 7.74, 11.64], [2.18, 9.25, 13.84], [0.0, 10.79, 13.84], [0.0, 6.17, 16.02], [2.18, 7.71, 16.02], [2.18, 9.25, 18.2], [0.0, 10.79, 18.2], [0.0, 6.17, 20.38], [2.18, 7.71, 20.38], [2.18, 9.25, 22.56], [0.0, 10.79, 22.56], [-0.11, 6.32, 24.59], [2.18, 7.63, 24.65], [2.06, 9.23, 26.71], [-0.17, 10.75, 26.83], [-0.66, 6.13, 29.1], [2.64, 8.15, 29.1], [1.7, 12.15, 41.0], [-5.64, 2.95, 40.62], [0.73, 3.81, 40.41], [-7.96, 2.08, 40.21], [-3.37, 1.82, 39.55], [-10.23, 4.77, 39.5], [-6.18, 1.3, 38.53], [0.46, 5.66, 38.56], [-8.16, 3.9, 38.43], [-4.06, 0.34, 37.64], [-11.01, 3.31, 37.55], [-6.06, 3.01, 36.62], [-2.2, 1.42, 36.29], [-8.28, 2.13, 36.14], [1.3, 5.34, 36.16], [-5.14, 0.86, 35.46], [-9.67, 4.5, 35.08], [-6.55, 3.21, 34.13], [2.58, 11.83, 33.86], [-11.42, 3.41, 33.58], [-3.44, 1.94, 33.46], [-8.94, 2.43, 32.99], [-5.96, 1.17, 32.26], [-10.26, 4.72, 31.86], [-3.38, 0.14, 31.7], [0.01, 4.12, 31.24], [-7.28, 3.5, 31.09], [-4.15, 2.18, 30.52], [-9.48, 2.91, 29.65], [0.61, 9.06, 41.0], [-2.37, 12.19, 40.62], [-0.36, 0.73, 40.41], [-4.69, 11.33, 40.21], [-0.1, 11.07, 39.55], [-11.32, 1.68, 39.5], [-2.91, 10.55, 38.53], [-0.63, 2.58, 38.56], [-9.25, 0.82, 38.43], [-0.79, 9.59, 37.64], [-12.1, 0.22, 37.55], [-2.79, 12.26, 36.62], [1.07, 10.67, 36.29], [-5.01, 11.38, 36.14], [0.21, 2.26, 36.16], [-1.87, 10.1, 35.46], [-10.76, 1.4, 35.08], [-7.64, 0.12, 34.1], [1.48, 8.75, 33.87], [-12.5, 0.36, 33.55], [-0.18, 11.16, 33.41], [-5.68, 11.67, 32.98], [-2.66, 10.44, 32.19], [-11.31, 1.66, 31.83], [-0.08, 9.4, 31.58], [-1.06, 1.1, 31.34], [-8.39, 0.42, 30.96], [-0.86, 11.44, 30.31], [-6.14, 11.84, 29.65], [-0.48, 5.98, 41.0], [-3.46, 9.11, 40.62], [2.91, 9.98, 40.41], [-5.78, 8.24, 40.21], [-1.19, 7.98, 39.55], [-8.05, 10.93, 39.5], [-4.0, 7.46, 38.53], [2.64, 11.82, 38.56], [-5.99, 10.07, 38.43], [-1.88, 6.5, 37.64], [-8.84, 9.47, 37.55], [-3.88, 9.18, 36.62], [-0.02, 7.59, 36.29], [-6.1, 8.29, 36.14], [3.48, 11.51, 36.16], [-2.96, 7.02, 35.46], [-7.49, 10.65, 35.07], [-4.37, 9.37, 34.1], [0.38, 5.66, 33.87], [-9.24, 9.6, 33.57], [-1.25, 8.14, 33.42], [-6.8, 8.59, 32.98], [-3.75, 7.36, 32.2], [-8.1, 10.93, 31.83], [-1.24, 6.36, 31.72], [2.25, 10.27, 31.16], [-5.17, 9.65, 31.03], [-1.81, 8.37, 30.19], [-7.7, 9.08, 29.74], [-1.57, 2.9, 41.0], [-4.55, 6.03, 40.62], [1.82, 6.89, 40.41], [-6.87, 5.16, 40.21], [-2.28, 4.9, 39.55], [-9.14, 7.85, 39.5], [-5.09, 4.38, 38.53], [1.55, 8.74, 38.56], [-7.08, 6.98, 38.43], [-2.97, 3.42, 37.64], [-9.92, 6.39, 37.55], [-4.97, 6.09, 36.62], [-1.11, 4.51, 36.29], [-7.19, 5.21, 36.14], [2.39, 8.43, 36.16], [-4.05, 3.94, 35.46], [-8.58, 7.58, 35.08], [-5.47, 6.29, 34.11], [-0.7, 2.6, 33.87], [-10.34, 6.52, 33.57], [-2.37, 5.03, 33.45], [-7.89, 5.53, 33.01], [-4.85, 4.29, 32.25], [-9.22, 7.85, 31.82], [-2.28, 3.29, 31.68], [1.08, 7.13, 31.24], [-6.3, 6.57, 31.0], [-2.99, 5.27, 30.34], [-8.74, 5.8, 29.78]], "largest_force_eV_per_A": 0.065}, "notes_on_the_results": {"warnings": ["The joined cell has rearranged, moving an atom of Al in AlSb by 2.8 Å, and another search could end elsewhere.", "The crystals have begun to react or mix, and the values include that. These atoms have lost at least half of their shortest bonds to their own crystal, and are bonded to the other: 1 Al of AlSb (from Sb to Nb)."]}, "run_times": ["structure search with the learned potential PET-MAD and D3 (248 atoms): 787 s on 16 vCPUs (AMD EPYC).", "r²SCAN+rVV10 potentials and edges of a bulk crystal in our DFT code (2 atoms): 8 s on 16 vCPUs (AMD EPYC).", "HSE06 band edges of a bulk crystal in our DFT code (2 atoms): 15 s on 16 vCPUs (AMD EPYC).", "r²SCAN+rVV10 relaxation of a slab in our DFT code, 3 runs (116 to 248 atoms): 65 to 1,191 s each on 16 vCPUs (AMD EPYC).", "r²SCAN+rVV10 single point of a slab in our DFT code (248 atoms): 709 s on 60 vCPUs (Intel Xeon).", "r²SCAN+rVV10 single point of a slab in our DFT code, 2 runs (116 to 132 atoms): 281 to 987 s each on 16 vCPUs (AMD EPYC, Intel Xeon)."]}